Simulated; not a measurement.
{"formula": "Sr2Mn12P7", "space_group": "P-6", "property": "orbital make-up of the electronic states", "method": {"name": "r²SCAN, with Löwdin's projections of the states", "program": "our DFT code", "known_error": "In our tests on 61 crystals, our DFT code and VASP agreed within 0.05 eV on a centre and 1 point on a share nine times in ten, but another choice of orbitals often changes a share by 10 to 60% of itself, and typically moves a centre by 0.1 eV, or by 0.3 for an early metal's d and 0.7 for a metal's p."}, "notes": ["Our DFT code projects the states on free atoms' orbitals, made orthogonal by Löwdin's method, and our own script averages over energy, so counts and shares are approximate.", "A shell's centre is the mean energy of the middle 80% of its filled states, over all its element's atoms, and its marks are the means around their 10% and 90% points. Its count includes its share of the bonds, so a formally empty shell has one too.", "Energies are from the Fermi level, and states are counted down to −12 eV, or −17 for P 3p. A shell may have gaps between its marks, so its centre is a mean and needn't be a level. Weight in a distant band can pull a mark far out, and the centre too.", "Densities of states are of both spins, and are converged to about 5%, except beside narrow peaks and in dips. Those at the Fermi level are averaged over about 0.1 eV, so beside a steep edge they take in its tail.", "The rest of the states lies in shells that aren't named, such as most elements' outer s, or in no orbital, as between the atoms. Most metals' empty p shells aren't projected on, so their neighbours' counts and shares take in part of that weight.", "The empty d shell of Sr is projected on for the shares, and not for the counts.", "The d shell of Sr is wide enough to take in part of the neighbours' states, so its weight at the Fermi level can be too high.", "The remaining notes are on the crystal's structure and ground state.", "r²SCAN can give a metal moments that are too large, or that the real one lacks, and can choose the wrong order.", "r²SCAN's large moments on Mn made several metals' volumes over 5% too large in our tests."], "values": {"filled_shells": {"Mn 3d": {"electrons_per_atom": 5.7, "centre_eV": -3.09, "lower_mark_eV": -5.2, "upper_mark_eV": -1.0}, "P 3p": {"electrons_per_atom": 4.2, "centre_eV": -4.63, "lower_mark_eV": -6.5, "upper_mark_eV": -1.8}}, "states_at_the_fermi_level_per_eV_per_atom": 0.52, "mean_states_per_eV_per_atom_in_ranges_from_the_fermi_level": {"−1.5 to 0 eV": 0.45, "−0.3 to 0 eV": 0.61, "0 to 0.3 eV": 0.47, "0 to 1.5 eV": 0.79}, "shares_at_the_fermi_level_percent": {"Mn 3d": 72, "Sr 4d": 7, "P 3p": 5, "the rest": 15}, "states_at_the_fermi_level_per_eV_per_atom_of_its_element": {"Sr 4d": 0.39, "Mn 3d": 0.66, "P 3p": 0.085}}, "structure": {"cell": {"a": 9.706, "c": 3.903}, "sites": [["Sr", "1a", 0, 0, 0], ["Sr", "1d", "1/3", "2/3", 0.5], ["Mn", "3j", 0.0887, 0.3812, 0], ["Mn", "3j", 0.3899, 0.214, 0], ["Mn", "3k", 0.0503, 0.7638, 0.5], ["Mn", "3k", 0.5443, 0.1088, 0.5], ["P", "1e", "2/3", "1/3", 0], ["P", "3j", 0.0779, 0.6312, 0], ["P", "3k", 0.2603, 0.0445, 0.5]], "relaxed_in": "r²SCAN", "starting_structure": "a guess, made by putting other elements into a known structure and scaling its cell"}, "ground_state": {"method": "r²SCAN", "program": "our DFT code", "energy_above_hull_meV_per_atom": 70, "magnetic_order": "ferrimagnetic"}, "notes_on_the_results": {"notes": ["Within 1.5 eV of the Fermi level the density of states, per eV and atom and averaged over about 0.1 eV, is highest (1.06) at +1.10 eV. Within 1.5 eV of the Fermi level it is lowest (0.26) at −0.45 eV."]}, "run_times": {"this_property": ["Our DFT code, r²SCAN single point with density of states, 2 runs (21 atoms, 225 k-points, 1,088-point k-mesh for the density of states, spin-polarised): 5.4 to 7.5 min each on 16 vCPUs (Intel Xeon).", "Of these, the runs added for the analysis of the shells (methods run: r²SCAN) used 2.0 vCPU-hours.", "Of these, the runs added for the analysis of the Fermi level (methods run: r²SCAN) used 86 vCPU-minutes.", "A calculation may also rest on runs that weren't added for it."]}}